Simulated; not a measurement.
{"formula": "BaHg2F8", "space_group": "C2", "property": "band gap", "method": {"name": "HSE06, without phonons or spin–orbit coupling, but for the values that name the coupling", "program": "dft", "known_error": "We have no test on such magnets, and in our tests on 44 magnetic insulators of 3d metals HSE06 missed the measured gap by 0.7 eV on average."}, "notes": ["Whether the gap is direct is judged in the zone of the magnetic cell, which is twice as large as the crystal's primitive cell and folds its bands.", "That is with the moments along c, and is only an estimate, since a magnet's band edges may be other states in the two methods.", "The remaining notes are on the crystal's structure and ground state.", "r²SCAN can choose the wrong magnetic order, or give one to a crystal that really has none."], "caution": "The crystal's structure or ground state is in some doubt; see the notes after the results.", "values": {"band_gap_eV": 2.24, "gap_type": "indirect", "least_direct_gap_eV": 2.32, "band_gap_with_spin_orbit_eV": 2.2, "sizes_of_the_largest_moments_within_atomic_spheres_μB": {"Hg": 0.35, "F": 0.19}}, "structure": {"cell": {"a": 13.114, "b": 5.331, "c": 4.956, "beta": 103.15}, "sites": [["Ba", "2a", 0, 0, 0], ["Hg", "4c", 0.192, 0.5732, 0.6974], ["F", "4c", 0.0571, 0.4225, 0.7763], ["F", "4c", 0.1026, 0.89, 0.5872], ["F", "4c", 0.1714, 0.2707, 0.2983], ["F", "4c", 0.204, 0.7821, 0.1589]], "relaxed_in": "r²SCAN", "starting_structure": "a guess, made by putting other elements into another crystal's structure, and relaxing or resizing it with learned potentials"}, "ground_state": {"method": "r²SCAN", "program": "dft", "energy_above_hull_meV_per_atom": 0, "band_gap_eV": 0.95, "band_gap_with_spin_orbit_eV": 0.91, "magnetic_order": "antiferromagnetic"}, "notes_on_the_results": {"notes": ["The gap with spin–orbit coupling is HSE06's, less the 0.04 eV that the coupling takes from the gap in r²SCAN on this structure.", "The remaining notes are on the crystal's structure and ground state.", "Learned potentials relaxed some other structures of this formula and put them higher, and DFT didn't calculate them, so one may still be lower."]}, "run_times": {"this_property": ["HSE06 single point with band energies (22 atoms, 24 k-points, bands at 6 k-points, spin-polarised): 2.0 min on 16 vCPUs (Intel Xeon)."]}}